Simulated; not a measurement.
{"material": "P4/nmm PrOBr(001) on P2₁2₁2₁ BaSiO₃(001)", "family": "junctions of semiconductors and insulators", "design": {"substrate": "BaSiO3", "film": "PrOBr", "fit": 1}, "method": "One abrupt interface between two stoichiometric slabs in vacuum, at 0 K, with the film strained to the substrate. Indices are on the axes of each space group's standard setting. Each crystal was relaxed beforehand in r²SCAN+rVV10 in VASP. The learned potential PET-MAD ranked its faces and endings, and with D3 chose the arrangement, and but for magnetic metals and some other magnets set the film's thinning and inner displacements and each slab's far face, which DFT holds as they are. r²SCAN+rVV10 in our DFT code (PAW, 480 eV, dipole correction) relaxed up to 6 Å on each side of the interface, and the same atoms of each slab alone, for up to three pairs of endings. The values are those of the pair with the highest work of separation less the cost of its two cuts, which is the potential's less what the bare slabs gain in DFT. Band edges are those of the unstrained bulk crystals in HSE06, plus any spin–orbit shift from r²SCAN in VASP, lined up by the atoms' potentials in each slab's middle, and followed to the interface along any field there.", "check_against_measurements": {"summary": "The valence offsets were compared with published measurements on 103 pairs, whatever face was measured, and the conduction offsets on 40, many of them derived from measured gaps. They were 0.91 and 0.93 eV off (root mean square). Half of the valence offsets were within 0.38 eV, but 19 missed by over 1 eV, and the worst by 3.9 eV. Sorted afterwards, those with a face that is said to be made neutral by a partly filled plane, or with a warning of a field, did no better than predicting no change, and those with a gap of over 6 eV were about 1.2 eV off. The work and the dipole are unchecked. About a fifth of the library was added after this comparison: most of its magnets, ordered alloys and semimetals, every crystal of over 24 atoms, and those with Pr, Nd or a noble gas.", "properties": {"valence offset": {"bar": "missed, with a mean error in a change of 0.92 eV, against a bar of 0.35 and 1.76 for predicting no change", "least_change_taken_as_resolved": "0.95 eV"}, "conduction offset": {"bar": "missed, with a mean error in a change of 0.70 eV, against a bar of 0.35 and 1.42 for predicting no change", "least_change_taken_as_resolved": "0.95 eV"}}}, "warnings": ["The 4f electrons of Pr are held in the core, as for a trivalent atom, by pslibrary's PAW files with an added f projector that was set by agreement with VASP.", "In real PrOBr, 4f levels can lie inside this gap, which may then be narrower by over 1 eV, with a higher valence edge, and neither code has them.", "Nothing tests how far the two crystals would react in time, or whether this interface could be grown. Other faces, endings or oxygen contents can give very different values."], "substrate": {"formula": "BaSiO3", "space_group": "P2_12_12_1", "lattice_lengths_A": [4.569, 5.577, 12.419], "face": "(001)", "cells_in_the_ending": 1, "outer_planes_before_relaxing": "O, Ba at 0.3 Å, SiO at 1.0 Å, O at 1.5 Å", "on_the_relaxed_bare_face": "each element's outermost atom lies at a depth of 0.0 Å for O, 0.3 Å for Ba and 1.1 Å for Si", "hse06_gap_eV": 6.46, "r2scan_rvv10_gap_without_spin_orbit_coupling_eV": 5.34, "spin_orbit_coupling_included": true, "bare_ionisation_energy_eV": 6.37, "bare_electron_affinity_eV": -0.09}, "film": {"formula": "PrOBr", "space_group": "P4/nmm", "lattice_lengths_A": [4.102, 4.102, 7.367], "face": "(001)", "cells_in_the_ending": 1, "outer_planes_before_relaxing": "Br, Pr at 1.5 Å, O₂ at 2.7 Å", "on_the_relaxed_bare_face": "each element's outermost atom lies at a depth of 0.0 Å for Br, 1.6 Å for Pr and 2.8 Å for O", "note": "The lattice lengths are the unstrained crystal's, and the bare levels the strained film's.", "hse06_gap_eV": 5.38, "r2scan_rvv10_gap_without_spin_orbit_coupling_eV": 4.8, "spin_orbit_coupling_included": true, "bare_ionisation_energy_eV": 7.72, "bare_electron_affinity_eV": 2.34}, "fit": "6 cells of PrOBr(001) on 4 of BaSiO₃(001), with [1-20] along [100], in 101.9 Å² and 228 atoms; the film is strained by +4.8% and −3.7% in the plane and −0.3% along its normal", "values": {"valence_offset_eV": -1.19, "conduction_offset_eV": -2.27, "work_of_separation_J_per_m2": 0.23, "shortest_distance_across_A": 3.19, "interface_dipole_eV": 0.16, "alignment": "staggered (type II), with the lower conduction edge in PrOBr and the higher valence edge in BaSiO₃"}, "standard_errors": {}, "definitions": {"valence_offset_eV": "The film's valence edge less the substrate's.", "conduction_offset_eV": "The film's conduction edge less the substrate's.", "work_of_separation_J_per_m2": "The energy to part the interface into two relaxed slabs, with the film still strained.", "shortest_distance_across_A": "The shortest distance between an atom of the substrate and one of the film.", "interface_dipole_eV": "How far joining raises the film's levels against the substrate's, from where a common vacuum level puts them."}, "search": ["the learned potential PET-MAD, with D3's dispersion, relaxed 32 placings, and has a work of separation of 0.31 J/m² for this one", "BaSiO₃ ends, before relaxing and in one cell of its face, in O, Ba at 0.3 Å, SiO at 1.0 Å, O at 1.5 Å", "PrOBr ends, before relaxing and in one cell of its face, in Br, Pr at 1.5 Å, O₂ at 2.7 Å", "the potential has no spin, and was given La in place of Pr"], "other_endings": [], "bonding": "shortest distance across 3.19 Å (Br–O, the film's atom first); contacts within 1.17 times their covalent radii and 0.7 Å of both atoms' shortest: Br–Ba 4.9 per nm² at 3.35–3.81 Å", "structure": {"cell_A": [[-9.139, 0.0, 0.0], [-4.569, -11.153, 0.0], [0.0, 0.0, 53.76]], "symbols": "O Ba O Si O O Si O Ba O O Ba O Si O O Si O Ba O O Ba O Si O O Si O Ba O O Ba O Si O O Si O Ba O O Ba O Si O O Si O Ba O O Ba O Si O O Si O Ba O O Ba O Si O O Si O Ba O O Ba O Si O O Si O Ba O O Ba O Si O O Si O Ba O O Ba O Si O O Si O Ba O O Ba O Si O O Si O Ba O O Ba O Si O O Si O Ba O Br Pr O O Pr Br Br Pr O O Pr Br Br Pr O O Pr Br Br Pr O O Pr Br Br Pr O O Pr Br Br Pr O O Pr Br Br Pr O O Pr Br Br Pr O O Pr Br Br Pr O O Pr Br Br Pr O O Pr Br Br Pr O O Pr Br Br Pr O O Pr Br Br Pr O O Pr Br Br Pr O O Pr Br Br Pr O O Pr Br Br Pr O O Pr Br Br Pr O O Pr Br Br Pr O O Pr Br", "substrate_atoms": 120, "positions_from_the_learned_potential_A": [[-5.67, -3.3, 7.07], [-7.88, -1.78, 7.36], [-5.67, -0.42, 7.86], [-5.37, -4.45, 8.13], [-8.3, -4.4, 8.51], [-6.01, -4.06, 9.64], [-7.64, -3.92, 9.95], [-7.93, -2.35, 10.14], [-5.59, -1.04, 10.81], [-7.98, -4.91, 11.16], [-5.73, -2.15, 13.19], [-8.08, -3.82, 13.52], [-5.74, -5.13, 14.1], [-6.04, -1.11, 14.37], [-7.66, -1.22, 14.74], [-5.38, -1.57, 15.83], [-8.33, -1.68, 16.19], [-8.03, -3.24, 16.46], [-5.8, -4.54, 17.05], [-8.01, -0.64, 17.37], [-5.64, -3.46, 19.39], [-7.87, -1.74, 19.75], [-5.66, -0.45, 20.37], [-5.33, -4.46, 20.6], [-8.29, -4.28, 20.91], [-5.99, -3.95, 22.04], [-7.63, -3.91, 22.42], [-7.94, -2.37, 22.7], [-5.61, -1.01, 23.25], [-7.91, -5.08, 23.45], [-10.24, -3.3, 7.07], [-3.31, -1.78, 7.36], [-1.1, -0.42, 7.86], [-9.94, -4.45, 8.13], [-3.73, -4.4, 8.51], [-10.58, -4.06, 9.64], [-3.07, -3.92, 9.95], [-3.36, -2.35, 10.14], [-1.02, -1.04, 10.81], [-3.41, -4.91, 11.16], [-1.16, -2.15, 13.19], [-3.52, -3.82, 13.52], [-10.31, -5.13, 14.1], [-1.47, -1.11, 14.37], [-3.09, -1.22, 14.74], [-0.81, -1.57, 15.83], [-3.76, -1.68, 16.19], [-3.46, -3.24, 16.46], [-10.37, -4.54, 17.05], [-3.44, -0.64, 17.37], [-10.27, -3.47, 19.4], [-3.33, -1.76, 19.76], [-1.09, -0.42, 20.31], [-9.92, -4.44, 20.61], [-3.71, -4.36, 20.95], [-10.57, -3.94, 22.06], [-3.07, -3.9, 22.44], [-3.4, -2.35, 22.64], [-1.03, -1.01, 23.13], [-3.35, -5.0, 23.56], [-5.67, -8.88, 7.07], [-7.88, -7.36, 7.36], [-5.67, -6.0, 7.86], [-5.37, -10.03, 8.13], [-8.3, -9.98, 8.51], [-6.01, -9.64, 9.64], [-7.64, -9.5, 9.95], [-7.93, -7.93, 10.14], [-5.59, -6.62, 10.81], [-7.98, -10.49, 11.16], [-5.73, -7.72, 13.19], [-8.08, -9.4, 13.52], [-5.74, -10.71, 14.1], [-6.04, -6.68, 14.37], [-7.66, -6.8, 14.74], [-5.38, -7.15, 15.83], [-8.33, -7.26, 16.19], [-8.03, -8.81, 16.46], [-5.8, -10.12, 17.05], [-8.01, -6.22, 17.37], [-5.71, -8.99, 19.37], [-7.88, -7.32, 19.78], [-5.66, -6.02, 20.41], [-5.37, -10.01, 20.55], [-8.32, -9.9, 20.91], [-6.04, -9.56, 22.01], [-7.67, -9.5, 22.42], [-7.96, -7.95, 22.67], [-5.59, -6.57, 23.24], [-7.98, -10.63, 23.49], [-10.24, -8.88, 7.07], [-3.31, -7.36, 7.36], [-10.24, -6.0, 7.86], [-9.94, -10.03, 8.13], [-12.87, -9.98, 8.51], [-10.58, -9.64, 9.64], [-12.21, -9.5, 9.95], [-3.36, -7.93, 10.14], [-10.16, -6.62, 10.81], [-12.55, -10.49, 11.16], [-10.3, -7.72, 13.19], [-12.65, -9.4, 13.52], [-10.31, -10.71, 14.1], [-10.61, -6.68, 14.37], [-3.09, -6.8, 14.74], [-9.95, -7.15, 15.83], [-3.76, -7.26, 16.19], [-12.59, -8.81, 16.46], [-10.37, -10.12, 17.05], [-3.44, -6.22, 17.37], [-10.28, -9.03, 19.39], [-3.31, -7.3, 19.77], [-10.2, -6.02, 20.44], [-9.94, -10.03, 20.59], [-12.88, -9.88, 20.88], [-10.61, -9.58, 22.04], [-12.26, -9.48, 22.39], [-3.39, -7.91, 22.62], [-10.16, -6.58, 23.25], [-12.62, -10.59, 23.46], [-6.47, -6.07, 46.69], [-9.13, -5.14, 45.09], [-7.23, -4.21, 43.89], [-8.37, -6.99, 43.87], [-6.47, -6.06, 42.67], [-9.14, -5.14, 41.16], [-6.47, -6.07, 39.16], [-9.13, -5.14, 37.66], [-7.23, -4.21, 36.5], [-8.37, -7.0, 36.47], [-6.47, -6.07, 35.31], [-9.14, -5.14, 33.82], [-6.47, -6.07, 31.81], [-9.15, -5.12, 30.33], [-7.23, -4.21, 29.12], [-8.37, -6.99, 29.12], [-6.49, -6.07, 27.92], [-9.21, -5.17, 26.35], [-10.28, -7.93, 46.69], [-3.8, -6.99, 45.09], [-11.03, -6.07, 43.89], [-12.18, -8.85, 43.87], [-10.28, -7.92, 42.67], [-3.8, -7.0, 41.16], [-10.28, -7.93, 39.16], [-3.8, -6.99, 37.66], [-11.04, -6.07, 36.5], [-12.18, -8.85, 36.47], [-10.28, -7.92, 35.31], [-3.8, -7.0, 33.82], [-10.28, -7.93, 31.81], [-3.8, -6.99, 30.33], [-11.05, -6.07, 29.11], [-12.17, -8.85, 29.1], [-10.26, -7.92, 27.94], [-3.8, -7.05, 26.28], [-4.95, -9.78, 46.69], [-7.61, -8.85, 45.09], [-5.7, -7.92, 43.89], [-6.85, -10.71, 43.87], [-4.95, -9.78, 42.67], [-7.61, -8.85, 41.16], [-4.95, -9.79, 39.16], [-7.61, -8.85, 37.66], [-5.71, -7.93, 36.5], [-6.85, -10.71, 36.47], [-4.95, -9.78, 35.31], [-7.61, -8.85, 33.82], [-4.95, -9.79, 31.81], [-7.6, -8.85, 30.34], [-5.7, -7.92, 29.12], [-6.84, -10.71, 29.08], [-4.93, -9.76, 27.9], [-7.56, -8.74, 26.28], [-4.18, -0.49, 46.69], [-11.42, -10.71, 45.09], [-9.51, -9.78, 43.89], [-6.08, -1.42, 43.87], [-4.18, -0.49, 42.67], [-11.42, -10.71, 41.16], [-4.19, -0.49, 39.16], [-11.42, -10.71, 37.66], [-9.52, -9.78, 36.5], [-6.09, -1.42, 36.47], [-4.18, -0.49, 35.31], [-11.42, -10.71, 33.82], [-4.19, -0.49, 31.81], [-11.42, -10.71, 30.33], [-9.5, -9.78, 29.13], [-6.08, -1.43, 29.1], [-4.18, -0.47, 27.91], [-11.35, -10.72, 26.34], [-7.99, -2.35, 46.69], [-1.52, -1.42, 45.09], [-8.75, -0.49, 43.89], [-9.89, -3.28, 43.87], [-7.99, -2.35, 42.67], [-1.52, -1.42, 41.16], [-7.99, -2.35, 39.16], [-1.52, -1.42, 37.66], [-8.76, -0.49, 36.5], [-9.9, -3.28, 36.47], [-7.99, -2.35, 35.31], [-1.52, -1.42, 33.82], [-7.99, -2.35, 31.81], [-1.52, -1.42, 30.31], [-8.75, -0.48, 29.11], [-9.9, -3.28, 29.09], [-7.97, -2.35, 27.93], [-1.51, -1.43, 26.36], [-2.66, -4.21, 46.69], [-5.33, -3.28, 45.09], [-3.42, -2.35, 43.89], [-4.56, -5.14, 43.87], [-2.66, -4.21, 42.67], [-5.33, -3.28, 41.16], [-2.66, -4.21, 39.16], [-5.33, -3.28, 37.66], [-3.42, -2.35, 36.5], [-4.57, -5.14, 36.47], [-2.66, -4.21, 35.31], [-5.33, -3.28, 33.82], [-2.66, -4.21, 31.81], [-5.32, -3.28, 30.33], [-3.43, -2.35, 29.09], [-4.57, -5.13, 29.07], [-2.68, -4.21, 27.88], [-5.38, -3.29, 26.22]], "relaxed_positions_A": [[-5.67, -3.3, 7.07], [-7.88, -1.78, 7.36], [-5.67, -0.42, 7.86], [-5.37, -4.45, 8.13], [-8.3, -4.4, 8.51], [-6.01, -4.06, 9.64], [-7.64, -3.92, 9.95], [-7.93, -2.35, 10.14], [-5.59, -1.04, 10.81], [-7.98, -4.91, 11.16], [-5.73, -2.15, 13.19], [-8.08, -3.82, 13.52], [-5.74, -5.13, 14.1], [-6.04, -1.11, 14.37], [-7.66, -1.22, 14.74], [-5.38, -1.57, 15.83], [-8.33, -1.68, 16.19], [-8.03, -3.24, 16.46], [-5.8, -4.54, 17.05], [-8.01, -0.64, 17.37], [-5.64, -3.46, 19.4], [-7.87, -1.76, 19.72], [-5.66, -0.46, 20.37], [-5.33, -4.46, 20.61], [-8.28, -4.28, 20.94], [-5.98, -3.95, 22.05], [-7.61, -3.92, 22.44], [-7.93, -2.38, 22.76], [-5.61, -1.04, 23.19], [-7.88, -5.09, 23.48], [-10.24, -3.3, 7.07], [-3.31, -1.78, 7.36], [-1.1, -0.42, 7.86], [-9.94, -4.45, 8.13], [-3.73, -4.4, 8.51], [-10.58, -4.06, 9.64], [-3.07, -3.92, 9.95], [-3.36, -2.35, 10.14], [-1.02, -1.04, 10.81], [-3.41, -4.91, 11.16], [-1.16, -2.15, 13.19], [-3.52, -3.82, 13.52], [-10.31, -5.13, 14.1], [-1.47, -1.11, 14.37], [-3.09, -1.22, 14.74], [-0.81, -1.57, 15.83], [-3.76, -1.68, 16.19], [-3.46, -3.24, 16.46], [-10.37, -4.54, 17.05], [-3.44, -0.64, 17.37], [-10.25, -3.45, 19.41], [-3.32, -1.77, 19.73], [-1.08, -0.43, 20.32], [-9.9, -4.44, 20.62], [-3.7, -4.37, 20.96], [-10.57, -3.96, 22.07], [-3.07, -3.91, 22.45], [-3.39, -2.35, 22.64], [-1.04, -1.03, 23.08], [-3.34, -5.0, 23.57], [-5.67, -8.88, 7.07], [-7.88, -7.36, 7.36], [-5.67, -6.0, 7.86], [-5.37, -10.03, 8.13], [-8.3, -9.98, 8.51], [-6.01, -9.64, 9.64], [-7.64, -9.5, 9.95], [-7.93, -7.93, 10.14], [-5.59, -6.62, 10.81], [-7.98, -10.49, 11.16], [-5.73, -7.72, 13.19], [-8.08, -9.4, 13.52], [-5.74, -10.71, 14.1], [-6.04, -6.68, 14.37], [-7.66, -6.8, 14.74], [-5.38, -7.15, 15.83], [-8.33, -7.26, 16.19], [-8.03, -8.81, 16.46], [-5.8, -10.12, 17.05], [-8.01, -6.22, 17.37], [-5.69, -8.99, 19.38], [-7.88, -7.35, 19.74], [-5.66, -6.02, 20.42], [-5.35, -10.02, 20.56], [-8.3, -9.92, 20.93], [-6.02, -9.57, 22.02], [-7.65, -9.51, 22.42], [-7.95, -7.95, 22.66], [-5.59, -6.61, 23.17], [-7.95, -10.63, 23.51], [-10.24, -8.88, 7.07], [-3.31, -7.36, 7.36], [-10.24, -6.0, 7.86], [-9.94, -10.03, 8.13], [-12.87, -9.98, 8.51], [-10.58, -9.64, 9.64], [-12.21, -9.5, 9.95], [-3.36, -7.93, 10.14], [-10.16, -6.62, 10.81], [-12.55, -10.49, 11.16], [-10.3, -7.72, 13.19], [-12.65, -9.4, 13.52], [-10.31, -10.71, 14.1], [-10.61, -6.68, 14.37], [-3.09, -6.8, 14.74], [-9.95, -7.15, 15.83], [-3.76, -7.26, 16.19], [-12.59, -8.81, 16.46], [-10.37, -10.12, 17.05], [-3.44, -6.22, 17.37], [-10.25, -9.02, 19.41], [-3.3, -7.32, 19.74], [-10.19, -6.02, 20.44], [-9.93, -10.04, 20.6], [-12.87, -9.89, 20.89], [-10.59, -9.59, 22.05], [-12.24, -9.49, 22.39], [-3.37, -7.92, 22.62], [-10.15, -6.6, 23.18], [-12.6, -10.59, 23.47], [-6.46, -6.06, 46.66], [-9.12, -5.13, 45.06], [-7.22, -4.2, 43.86], [-8.36, -6.99, 43.85], [-6.46, -6.06, 42.64], [-9.13, -5.13, 41.14], [-6.46, -6.06, 39.13], [-9.12, -5.13, 37.64], [-7.22, -4.2, 36.47], [-8.36, -6.99, 36.45], [-6.46, -6.06, 35.28], [-9.13, -5.13, 33.79], [-6.46, -6.06, 31.78], [-9.14, -5.12, 30.29], [-7.23, -4.2, 29.12], [-8.37, -6.99, 29.12], [-6.48, -6.08, 27.94], [-9.24, -5.21, 26.38], [-10.27, -7.92, 46.66], [-3.79, -6.99, 45.06], [-11.02, -6.06, 43.86], [-12.17, -8.85, 43.85], [-10.27, -7.92, 42.64], [-3.79, -6.99, 41.14], [-10.27, -7.92, 39.13], [-3.79, -6.99, 37.64], [-11.03, -6.06, 36.47], [-12.17, -8.85, 36.45], [-10.27, -7.92, 35.28], [-3.79, -6.99, 33.79], [-10.27, -7.92, 31.78], [-3.8, -6.99, 30.3], [-11.05, -6.06, 29.14], [-12.17, -8.85, 29.1], [-10.26, -7.92, 27.96], [-3.83, -7.06, 26.33], [-4.94, -9.78, 46.66], [-7.6, -8.85, 45.06], [-5.69, -7.92, 43.86], [-6.84, -10.71, 43.85], [-4.94, -9.78, 42.64], [-7.6, -8.85, 41.14], [-4.94, -9.78, 39.13], [-7.6, -8.85, 37.64], [-5.7, -7.92, 36.47], [-6.84, -10.71, 36.45], [-4.94, -9.78, 35.28], [-7.6, -8.85, 33.79], [-4.94, -9.78, 31.78], [-7.59, -8.86, 30.31], [-5.69, -7.92, 29.15], [-6.83, -10.7, 29.08], [-4.93, -9.76, 27.92], [-7.54, -8.73, 26.34], [-4.18, -0.49, 46.66], [-11.41, -10.71, 45.06], [-9.5, -9.78, 43.86], [-6.07, -1.41, 43.85], [-4.17, -0.48, 42.64], [-11.41, -10.71, 41.14], [-4.18, -0.49, 39.13], [-11.41, -10.71, 37.64], [-9.51, -9.78, 36.47], [-6.08, -1.41, 36.45], [-4.17, -0.48, 35.28], [-11.41, -10.71, 33.79], [-4.18, -0.49, 31.78], [-11.41, -10.71, 30.29], [-9.49, -9.78, 29.16], [-6.07, -1.42, 29.1], [-4.18, -0.48, 27.94], [-11.29, -10.69, 26.38], [-7.98, -2.35, 46.66], [-1.51, -1.41, 45.06], [-8.74, -0.48, 43.86], [-9.88, -3.27, 43.85], [-7.98, -2.34, 42.64], [-1.51, -1.41, 41.14], [-7.98, -2.35, 39.13], [-1.51, -1.41, 37.64], [-8.75, -0.49, 36.47], [-9.89, -3.27, 36.45], [-7.98, -2.34, 35.28], [-1.51, -1.41, 33.79], [-7.98, -2.35, 31.78], [-1.51, -1.42, 30.27], [-8.74, -0.48, 29.12], [-9.89, -3.27, 29.07], [-7.97, -2.35, 27.93], [-1.5, -1.42, 26.38], [-2.65, -4.2, 46.66], [-5.32, -3.27, 45.06], [-3.41, -2.34, 43.86], [-4.55, -5.13, 43.85], [-2.65, -4.2, 42.64], [-5.32, -3.27, 41.14], [-2.65, -4.2, 39.13], [-5.32, -3.27, 37.64], [-3.41, -2.34, 36.47], [-4.56, -5.13, 36.45], [-2.65, -4.2, 35.28], [-5.32, -3.27, 33.79], [-2.65, -4.2, 31.78], [-5.31, -3.28, 30.29], [-3.42, -2.35, 29.11], [-4.57, -5.14, 29.07], [-2.67, -4.22, 27.9], [-5.36, -3.25, 26.28]], "largest_force_eV_per_A": 0.019}, "run_times": ["structure search with the learned potential PET-MAD and D3 (228 atoms): 491 s on 16 vCPUs (AMD EPYC).", "r²SCAN+rVV10 potentials and edges of a bulk crystal in our DFT code, 2 runs (6 to 20 atoms): 11 to 14 s each on 16 vCPUs (AMD EPYC).", "HSE06 band edges of a bulk crystal in our DFT code (20 atoms): 12 s on 16 vCPUs (AMD EPYC).", "HSE06 band edges of a bulk crystal in our DFT code (6 atoms): 23 s on 16 vCPUs (AMD EPYC).", "r²SCAN+rVV10 relaxation of a slab in our DFT code, 3 runs (108 to 228 atoms): 268 to 1,988 s each on 16 vCPUs (AMD EPYC, Intel Xeon).", "r²SCAN+rVV10 single point of a slab in our DFT code, 3 runs (108 to 228 atoms): 49 to 307 s each on 16 vCPUs (AMD EPYC)."]}